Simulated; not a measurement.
{"property": "local vibrational modes of a defect", "host": "polar orthorhombic HfO₂", "formula": "HfO2", "defect": "Ti on a site of Hf paired with an interstitial O", "symbol": "Ti_Hf–O_i", "charge": "+2", "space_group_of_the_host": "Pca2_1", "series": ["Local modes of an interstitial O paired with another defect, in polar orthorhombic HfO₂", "Local modes of Ti_Hf–O_i in polar orthorhombic HfO₂, by charge", "Local modes of Ti_Hf–O_i(+2) across hosts"], "method": "Every value is calculated by DFT, and not measured, in the plane-wave PAW program VASP 6.6.1, and is in the meta-GGA r²SCAN unless it's under another method's name. The cell has 96 sites, on the lattice of r²SCAN in our DFT code, with one mean-value k-point, a cutoff of 500 eV and the PAW files Hf_sv_GW, O_GW_new and Ti_sv_GW. Its charge has a uniform background, and its forces no correction for that. Each run began with a rough one in PBEsol, from neutral atoms, whose mismatch in charge can set off a BRMIX warning there. The form and spin that it starts from were the lowest at this charge in HSE06, in a search of many sites, shapes and spins in our DFT code, on an earlier build, in which this charge is stable for some Fermi levels. That leaves out states whose carrier spreads into the host's bands. Such a search misses a lower form in about 4% of cases. r²SCAN relaxed that start, and moved each light atom (O#2 and O#1) by ±0.02 Å along three axes. The other force constants began as the perfect supercell's in r²SCAN, with guessed springs for new bonds. Those that a local mode needs were then calculated, by further moves along it, until at least 95% of it lay along calculated moves. That analysis is by our own code. To compare methods, the screened hybrid HSE06 and the GGAs PBEsol and RPBE were each set to relax the defect in that cell, and to move it there along the highest of those modes, up to three (only the highest of a degenerate set), allowing for a small change in their shape. All keep that one lattice. Each method's own would change its values. There is no dispersion term, spin–orbit coupling, temperature or zero-point expansion of the lattice.", "lab_check": "For modes of heavier atoms, r²SCAN passed a check against 45 measured lines in semiconductors, with none in an oxide. It found no mode for one. Its harmonic values of the rest were 2.0% off on average and 9% at worst, and its changes between defects in one host were 8% off, with the right sign in 269 of the 270 that were over 3%. HSE06 was about 2% off, and PBEsol and RPBE 3 to 4% too low. Over both H and heavier atoms, 45 isotope shifts were 4.6% off. Most of the measured lines were read in abstracts, reviews and tables, and no mode in a gap of the host's bands was among them.", "known_error": "In 95 defects in oxides, nitrides and other crystals with wide gaps, a cell of about twice this size changed local modes by 0.5% on average and 2.6% at most, but for one that relaxed otherwise. A 2×2×2 k-mesh changed those of about 120 defects by 0.2% on average and 3% at most. Harder PAW files at 950 eV changed 115 defects' modes by 0.5% on average and 7% at most. Moving every atom changed three defects' by at most 0.2%. A mode near a band's edge can count as local in one cell and not in another, and one can be missed if it's weakly localised, above all in a gap, or if it lies mostly on a displaced neighbour. Under 1,000 cm⁻¹ HSE06's values, which come from its forces, are now and then rough. ", "definitions": "A local mode here lies outside the perfect crystal's phonon bands (over 1% above their top, or in a gap and 2.5% clear of them), and has at least 30% of its kinetic energy on the light atoms and their neighbours. The defect's other atoms may have modes of their own, which are given apart, and only where they were calculated and lie over 2% above the bands. The point group is that of the atoms within about 3 Å of the defect, to 0.05 Å. Modes that it makes degenerate are given as one, at their mean, since the cell's shape and its k-points can split them, and can lower the point group too. Wavenumbers are harmonic unless they're called anharmonic, and are for each element's commonest isotope. Whether a mode shows in infrared absorption or Raman scattering isn't calculated. A light atom's force constants and own wavenumbers are with every other atom held, along its three principal axes, and aren't lines of a spectrum. Its quartiles are those of the wavenumbers among which its kinetic energy along that axis is shared once all atoms move. Inside the host's bands these are rough, since they rest mostly on the perfect crystal's force constants, and are no sharp lines. A small v is a vacancy.", "notes": ["In the run with a net spin of 2 μB the energy stopped changing before the density was self-consistent, so that energy is rough."], "structure_in_r²SCAN": {"shape": "One O lies between the sites, with 1 O at 1.48 Å and 3 Hf at 2.11 to 2.44 Å. One O lies between the sites, with 1 O at 1.46 Å, 1 Ti at 2.03 Å and 2 Hf at 2.25 to 2.78 Å. One Ti lies on a 7-fold site of Hf, with 7 O at 1.94 to 2.15 Å. A 3-fold site of O is empty, 1.22 Å from the O, 1.27 Å from the O and 2.37 Å from the Ti.", "point_group": "C1", "atoms_Å": {"O#1": "0.000 0.000 0.000", "O#2": "1.592 0.514 -3.425", "O#3": "2.479 0.493 -4.579", "O#4": "0.883 -0.038 -1.185", "Ti#5": "1.647 -1.301 -4.325", "Hf#6": "-0.975 1.777 0.888", "Hf#7": "1.741 -1.078 0.846", "Hf#8": "-0.801 -1.199 -1.715", "Hf#9": "2.091 1.724 -1.589", "Hf#10": "-0.863 1.567 -4.190"}, "largest_force_left_eV/Å": 0.007}, "electrons_in_r²SCAN": {"net_spin_μB": 0, "least_gap_within_one_spin_at_the_k_point_eV": 3.35, "energies_of_other_net_spins_above_it_unrelaxed_eV": {"2 μB": 3.26}}, "top_of_the_host's_phonon_bands_in_r²SCAN": "786 cm⁻¹, from the force constants of a perfect cell of 144 sites. Those lack the long-range field of the longest longitudinal optical waves, which may lie higher, or in a gap. Without that field a gap among the optical bands can also close, and a mode in it then isn't listed.", "local_modes": [{"r²SCAN_wavenumber_cm⁻¹": 913, "degeneracy": 1, "lies": "16% above the host's phonon bands", "motion": "It mainly stretches O#3–O#2.", "shares_of_its_kinetic_energy": {"O#2": 0.5, "O#3": 0.47}, "moves_for_a_longest_of_1": {"O#1": "-0.05 0.01 0.06", "O#2": "-0.55 0.14 0.83", "O#3": "0.64 0.08 -0.72", "O#4": "0.07 0.03 -0.08"}, "changes_of_bonds_with_those_moves": {"O#2–O#3": 1.95, "O#2–Ti#5": 0.55, "O#2–Hf#9": -0.63, "O#2–Hf#10": -0.31, "O#1–O#4": 0.18}, "isotopes_in_r²SCAN": [{"change": "¹⁸O in place of ¹⁶O at O#2 and O#1", "wavenumber_cm⁻¹": 888, "shift_cm⁻¹": -25.8}, {"change": "¹⁸O in place of ¹⁶O at O#3", "wavenumber_cm⁻¹": 890, "shift_cm⁻¹": -23.1}], "by_method_cm⁻¹": {"r²SCAN": 913, "HSE06": 996, "PBEsol": 911, "RPBE": 890}, "methods'_range_as_%_of_their_mean": 11.4}, {"r²SCAN_wavenumber_cm⁻¹": 882, "degeneracy": 1, "lies": "12% above the host's phonon bands", "motion": "It mainly stretches O#4–O#1.", "shares_of_its_kinetic_energy": {"O#1": 0.49, "O#4": 0.48}, "moves_for_a_longest_of_1": {"O#1": "-0.61 0.19 0.77", "O#2": "0.07 -0.02 -0.06", "O#3": "-0.08 0.00 0.07", "O#4": "0.70 0.18 -0.67"}, "changes_of_bonds_with_those_moves": {"O#2–O#3": -0.19, "O#1–O#4": 1.93, "O#1–Hf#6": -0.74, "O#1–Hf#7": 0.28, "O#1–Hf#8": 0.49}, "isotopes_in_r²SCAN": [{"change": "¹⁸O in place of ¹⁶O at O#2 and O#1", "wavenumber_cm⁻¹": 857, "shift_cm⁻¹": -24.3}, {"change": "¹⁸O in place of ¹⁶O at O#4", "wavenumber_cm⁻¹": 858, "shift_cm⁻¹": -23.5}], "by_method_cm⁻¹": {"r²SCAN": 882, "HSE06": 987, "PBEsol": 866, "RPBE": 831}, "methods'_range_as_%_of_their_mean": 17.5}], "light_atoms_in_r²SCAN": [{"atom": "O#2", "neighbours_Å": {"O#3": 1.456, "Ti#5": 2.026, "Hf#9": 2.254, "Hf#10": 2.779}, "principal_axes": [{"axis": "-0.45 0.25 0.86", "force_constant_eV/Å²": 28.3, "own_wavenumber_cm⁻¹": 694, "quartiles_cm⁻¹": [280, 730, 910]}, {"axis": "-0.81 -0.51 -0.28", "force_constant_eV/Å²": 15.1, "own_wavenumber_cm⁻¹": 507, "quartiles_cm⁻¹": [330, 520, 620]}, {"axis": "-0.37 0.83 -0.43", "force_constant_eV/Å²": 6.26, "own_wavenumber_cm⁻¹": 326, "quartiles_cm⁻¹": [200, 280, 400]}]}, {"atom": "O#1", "neighbours_Å": {"O#4": 1.479, "Hf#6": 2.213, "Hf#7": 2.216, "Hf#8": 2.24}, "principal_axes": [{"axis": "-0.61 0.37 0.71", "force_constant_eV/Å²": 27.7, "own_wavenumber_cm⁻¹": 687, "quartiles_cm⁻¹": [290, 690, 880]}, {"axis": "-0.08 -0.91 0.41", "force_constant_eV/Å²": 12.6, "own_wavenumber_cm⁻¹": 462, "quartiles_cm⁻¹": [320, 480, 530]}, {"axis": "0.79 0.19 0.58", "force_constant_eV/Å²": 8.84, "own_wavenumber_cm⁻¹": 388, "quartiles_cm⁻¹": [350, 370, 420]}]}], "bonds_by_method_Å": {"O#2–O#3": {"r²SCAN": 1.456, "HSE06": 1.427, "PBEsol": 1.445, "RPBE": 1.462}, "O#1–O#4": {"r²SCAN": 1.479, "HSE06": 1.443, "PBEsol": 1.471, "RPBE": 1.494}}, "host_crystal": {"primitive_cell_Å": ["0.0000 5.0301 0.0000", "0.0000 0.0000 5.0588", "5.2461 0.0000 0.0000"], "supercell_matrices": {"96 sites": [[0, 0, 2], [1, 2, 0], [-2, 0, 1]]}}, "run_times": ["r²SCAN relaxation, force constants and local modes, in VASP, in the small cell (97 atoms): 3,396 s on 32 vCPUs (AMD EPYC).", "HSE06 relaxation and displacements, in VASP, in the small cell (97 atoms): 8,569 s on 32 vCPUs (Intel Xeon).", "PBEsol relaxation and displacements, in VASP, in the small cell (97 atoms): 1,225 s on 16 vCPUs (AMD EPYC).", "RPBE relaxation and displacements, in VASP, in the small cell (97 atoms): 1,308 s on 16 vCPUs (Intel Xeon).", "r²SCAN single point at another spin, in VASP, in the small cell (97 atoms): 789 s on 32 vCPUs (AMD EPYC)."]}